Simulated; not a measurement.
{"title": "Diffusion of Zn through CoSi₂, as an interstitial", "series": ["Guests in CoSi₂, between the sites", "Zn in silicides, between the sites"], "method": "Plane-wave PAW DFT in our DFT code, in a neutral periodic cell of the ideal crystal, of fixed size, at 0 K, with no zero-point energy or spin–orbit coupling. The learned potential PET-OMat-S 1.0 proposed starting structures, and gives none of the values. r²SCAN relaxed them with quicker settings: a 2×2×2 k-mesh, a smearing of 0.2 eV, coarser grids, larger cores for a host's late metals, and plane waves that fade out around 390 eV. r²SCAN's energies are single points at those structures, on a 5×5×5 mesh (interpolated from a coarser one) with that cutoff at 510 eV and a search for lower electronic and magnetic states, and are extrapolated from a smearing of 0.1 eV to none. PBEsol, RPBE and optB86b-vdW gave single points on the coarse mesh, with spin only where r²SCAN has moments and with those structures stretched to each one's own lattice, and take r²SCAN's correction for the mesh.", "search": "Since a low form had been set aside, a wider search let a displaced atom go about 6.2 Å from the guest, in place of 4.7. That one is kept. In it the potential found 33 forms and tried 145 paths between them. Over all the searches, r²SCAN made 71 relaxations, screened the saddles that could matter by single points, and made 41 climbing-image elastic bands, from bent starts. No saddle's vibrations were calculated. The search lets the guest push out a host atom that stays near, but adds no other defect to the ideal crystal. This is diffusion through the perfect lattice, while in a real film grain boundaries are often much faster.", "definitions": "The migration barrier is the highest saddle of the lowest path found on which the guest can travel without end, over the defect's lowest form. The highest saddle over the guest's own element is the solution energy plus the barrier. The guest comes from hexagonal close-packed Zn. A relaxation volume is by how much the defect would swell a free crystal, and directions are on the conventional cell's three axes.", "known_errors": "Interstitials' barriers in compounds haven't been checked against measurements. In tests, a final mesh 1.6 times as dense moved 9 barriers by 0.01 eV on average (0.4% of their size, and 0.03 eV at most), and 21 vacancies' formation energies by 0.03 eV on average (1.4% of their size, and 0.13 eV at most). Cells of twice the size moved 14 barriers by 0.09 eV on average (3.0% of their size, and 0.39 eV at most), and 12 vacancies' formation energies by 0.07 eV on average (2.3% of their size, and 0.29 eV at most). VASP in our DFT code's place moved 7 barriers by 0.01 eV on average (0.3% of their size, and 0.02 eV at most), and 4 vacancies' formation energies by 0.01 eV on average (0.3% of their size, and 0.02 eV at most). The search can miss a lower path or form. Of 53 routes that a test searched again, twice as hard and with other potentials, 4 ended with a saddle or a resting form over 0.1 eV lower, and 2 with one that much higher, by up to 23% of the barrier. ", "host": {"name": "CoSi₂", "structure": "fluorite", "space_group": "Fm-3m (225)", "r²SCAN lattice constants, Å": [5.316, 5.316, 5.316], "r²SCAN bulk modulus, GPa": 197, "supercell": "192 sites, at least 15.04 Å from their images", "formation energy, eV per atom": {"r²SCAN": -0.41, "PBEsol": -0.58, "RPBE": -0.41, "optB86b-vdW": -0.45}, "r²SCAN mean Bader charges, e": {"Co": -1.16, "Si": 0.58}, "r²SCAN chemical potentials, in eV from the pure elements'": {"Co-rich": {"Co": 0.0, "Si": -0.62}, "Si-rich": {"Co": -1.23, "Si": 0.0}}}, "values": {"migration barrier, eV": {"r²SCAN": 2.86, "PBEsol": 2.79, "RPBE": 2.52, "optB86b-vdW": 2.61}, "solution energy, eV": {"r²SCAN": 1.52, "PBEsol": 1.43, "RPBE": 1.6, "optB86b-vdW": 1.63}, "highest saddle over the guest's own element, eV": {"r²SCAN": 4.38, "PBEsol": 4.22, "RPBE": 4.12, "optB86b-vdW": 4.24}, "directions": "That barrier is for travel in all three dimensions.", "agreement": "r²SCAN, PBEsol, RPBE and optB86b-vdW put the migration barrier from 2.52 to 2.86 eV, a spread of 12% of r²SCAN's value."}, "rates": {"about": "Each is log₁₀ of a rate in s⁻¹, as ν exp(−E/kT) with that functional's energy. ν is 5.3 THz, the frequency in a sine-shaped well of the limiting hop's r²SCAN height, length and mass. That leaves out the entropy and the number of equivalent hops, which can add two or more decades, and an error of 0.1 eV is 0.75 decades at 400 °C.", "one interstitial's passages over the highest saddle": {"100 °C": {"r²SCAN": -25.9, "PBEsol": -25.0, "RPBE": -21.3, "optB86b-vdW": -22.6}, "400 °C": {"r²SCAN": -8.7, "PBEsol": -8.2, "RPBE": -6.2, "optB86b-vdW": -6.8}, "800 °C": {"r²SCAN": -0.7, "PBEsol": -0.4, "RPBE": 0.9, "optB86b-vdW": 0.4}}}, "the lowest form, in r²SCAN": {"form": "The guest is on a site of Co, 0.01 Å from its centre. An atom of Co (2.5 Å from the guest) lies off the sites, 2.37 Å from an atom of Si.", "guest's nearest atoms' distances, Å": {"Si": [2.43, 2.43, 2.43, 2.44, 2.51, 2.51, 2.52, 2.52], "Co": [2.49]}, "guest's Bader charge, e": -0.34, "guest's Bader volume, Å³": 13.2, "guest's moment, μB": 0.0, "relaxation volume, Å³": 10.4, "atoms around the guest (x y z from it, Å)": "Si -1.41 1.39 1.41; Si 1.41 1.39 -1.41; Si -1.41 1.39 -1.41; Si 1.42 1.39 1.42; Co 0.00 -2.49 0.00; Si 1.48 -1.38 -1.48; Si -1.48 -1.38 1.48; Si 1.48 -1.39 1.48; Si -1.49 -1.39 -1.49"}, "the highest saddle, in r²SCAN": {"on a hop in which": "an atom of Co moves 2.51 Å", "guest's nearest atoms' distances, Å": {"Co": [2.37, 2.39, 2.5, 2.82], "Si": [2.42, 2.52, 2.7, 2.74, 2.75]}, "guest's Bader charge, e": 0.3, "guest's Bader volume, Å³": 12.5, "guest's moment, μB": 0.0, "relaxation volume, Å³": 18.3, "atoms around the guest (x y z from it, Å)": "Co 1.36 1.72 -0.92; Co -1.36 -0.62 1.87; Si 0.12 0.49 -2.37; Co 1.37 -0.94 1.87; Si 0.30 -2.40 0.71; Si -1.26 1.65 1.72; Si 2.67 0.40 0.46; Si -2.74 0.15 0.24; Co -1.31 -2.36 -0.80; Si 0.10 3.09 0.36; Si 0.20 -2.23 -2.39; Si 0.21 0.32 3.31"}, "path": {"about": "Energies here are r²SCAN's with the quicker settings, over form A, which is the lowest with the final ones. These hops can be repeated without end, and each round advances the guest by 5.32 Å along [1 0 0] on average.", "forms": {"A": {"energy, eV": 0.0, "form": "The guest is on a site of Co, 0.01 Å from its centre. An atom of Co (2.5 Å from the guest) lies off the sites, 2.37 Å from an atom of Si."}, "B": {"energy, eV": 1.26, "form": "The guest is on a site of Co, 0.13 Å from its centre. Empty or shared site: Co (3.9 Å from the guest). An atom of Co (2.4 Å from the guest) lies off the sites, 2.37 Å from an atom of Si. An atom of Co (4.7 Å from the guest) lies off the sites, 2.31 Å from an atom of Si."}, "C": {"energy, eV": 1.46, "form": "The guest is on a site of Si, 0.48 Å from its centre. Empty or shared site: Co (1.8 Å from the guest). An atom of Si (2.6 Å from the guest) stands on a site of Co. An atom of Co (2.6 Å from the guest) lies off the sites, 2.3 Å from an atom of Si. An atom of Co (4.0 Å from the guest) lies off the sites, 2.31 Å from an atom of Si."}, "D": {"energy, eV": 0.62, "form": "The guest is on a site of Si, 0.23 Å from its centre. An atom of Si (2.5 Å from the guest) stands on a site of Co. An atom of Co (2.4 Å from the guest) lies off the sites, 2.3 Å from an atom of Si."}, "E": {"energy, eV": 1.6, "form": "The guest is on a site of Si, 0.39 Å from its centre. Empty or shared site: Co (2.0 Å from the guest). An atom of Si (2.6 Å from the guest) stands on a site of Co. An atom of Co (2.4 Å from the guest) lies off the sites, 2.28 Å from an atom of Si. An atom of Co (4.1 Å from the guest) lies off the sites, 2.32 Å from an atom of Si."}, "F": {"energy, eV": 1.75, "form": "The guest is on a site of Co, 0.03 Å from its centre. Empty or shared site: Co (3.7 Å from the guest). An atom of Co (2.5 Å from the guest) lies off the sites, 2.37 Å from an atom of Si. An atom of Co (2.5 Å from the guest) lies off the sites, 2.3 Å from an atom of Si."}}, "hops": [{"from": "A", "to": "B", "in which": "an atom of Co moves 2.55 Å", "top, eV": 2.76}, {"from": "B", "to": "C", "in which": "an atom of Si moves 2.2 Å and the guest moves 1.97 Å", "top, eV": 2.46}, {"from": "C", "to": "D", "in which": "an atom of Co moves 2.52 Å", "top, eV": 2.58}, {"from": "D", "to": "E", "in which": "an atom of Co moves 2.51 Å", "top, eV": 2.78}, {"from": "E", "to": "F", "in which": "an atom of Si moves 2.14 Å and the guest moves 2.0 Å", "top, eV": 2.59}, {"from": "F", "to": "E", "in which": "an atom of Si moves 2.14 Å and the guest moves 2.0 Å", "top, eV": 2.59}, {"from": "E", "to": "D", "in which": "an atom of Co moves 2.51 Å", "top, eV": 2.78}, {"from": "D", "to": "C", "in which": "an atom of Co moves 2.52 Å", "top, eV": 2.58}, {"from": "C", "to": "B", "in which": "an atom of Si moves 2.2 Å and the guest moves 1.97 Å", "top, eV": 2.46}, {"from": "B", "to": "A", "in which": "an atom of Co moves 2.55 Å", "top, eV": 2.76}]}, "run_times": ["r²SCAN relaxation of the perfect supercell, in our DFT code (192 atoms): 121 s on 16 vCPUs (AMD EPYC).", "r²SCAN single points at the full cutoff, on the fine mesh with a search for lower electronic states, and on the coarse mesh, in our DFT code (192 atoms): 898 s on 32 vCPUs (AMD EPYC).", "single points in PBEsol, RPBE, optB86b-vdW, in our DFT code (192 atoms): 211 s on 8 vCPUs (AMD EPYC).", "relaxations of a reference crystal or molecule in each functional, in our DFT code, 8 runs (2 to 8 atoms): 6 to 29 s each on 8 vCPUs (AMD EPYC).", "a search for forms and paths with the learned potential PET-OMat-S 1.0, which only proposes structures, 2 runs (193 atoms): 2,216 to 2,337 s each on 8 vCPUs (AMD EPYC, Intel Xeon).", "a stretch of the search for the lowest path, which is many r²SCAN relaxations and elastic bands, in our DFT code, 13 runs (193 atoms): 805 to 4,339 s each on 16 vCPUs (AMD EPYC, AMD EPYC 9755, Intel Xeon).", "a stretch of the search for the lowest path, which is many r²SCAN relaxations and elastic bands, in our DFT code (193 atoms): 299 s on one H100.", "r²SCAN single points at the full cutoff, on the fine mesh with a search for lower electronic states, and on the coarse mesh, in our DFT code, 6 runs (193 atoms): 75 to 83 s each on one H100.", "single points in PBEsol, RPBE, optB86b-vdW, in our DFT code (193 atoms): 47 s on one H100."]}